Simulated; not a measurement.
{"series": "Pairs of Ti on a site of Si with a defect on a site of Si in β-Si3N4, at the charge -1", "what_changes": "the partner", "about": "These values are gathered from the members' own records, and the series may have further members that aren't given here. A pair of members is compared in the methods that have both. The methods disagree on it if two put it in opposite orders, each by more than any stated margin, and it's otherwise too close to tell if one is within that margin. Signs are counted likewise. A percentage is null where the mean size is within the margin. Agreement between methods doesn't show that they're right.", "quantities": [{"quantity": "the relaxation volume with the Fermi level tied to the valence band's edge, in Å³", "methods_and_checks": ["Plane-wave PAW DFT, from supercells' stresses, with each method on its own lattice. Against measurements, and as a share of their mean size, HSE06 missed the volumes of 12 dopants in Si, Ge, GaAs and diamond by 20% on average, the pressure shifts of 16 levels in Si, Ge, GaAs and InP by 19%, and the traceless dipoles of 6 defects in Si and diamond by 26%, with every clear sign right. Most of those levels' shifts are largely the band's own. No other host was checked, and so no oxide or nitride."], "members": [{"member": "B on a site of Si", "HSE06": -0.5, "DD-r²SCAN": -0.2, "r²SCAN": -0.1}, {"member": "C on a site of Si", "HSE06": 2.5, "DD-r²SCAN": 2.8, "r²SCAN": 2.7}, {"member": "Mg on a site of Si", "HSE06": 16.7, "DD-r²SCAN": 16.6, "r²SCAN": 16.9}], "agreement": {"margin": 0.7, "all methods": {"on_each_member's_sign": {"agree": 2, "disagree": 0, "too_close_to_tell": 1}, "on_each_pair's_order": {"agree": 3, "disagree": 0}}, "DD-r²SCAN against HSE06": {"on_each_member's_sign": {"agree": 2, "disagree": 0, "too_close_to_tell": 1}, "on_each_pair's_order": {"agree": 3, "disagree": 0}, "mean_difference": 0.167, "mean_absolute_difference_as_percent_of_the_mean_size": 3.6, "mean_absolute_difference_in_changes_between_members_as_percent_of_their_mean_size": 2.3}, "r²SCAN against HSE06": {"on_each_member's_sign": {"agree": 2, "disagree": 0, "too_close_to_tell": 1}, "on_each_pair's_order": {"agree": 3, "disagree": 0}, "mean_difference": 0.267, "mean_absolute_difference_as_percent_of_the_mean_size": 4.1, "mean_absolute_difference_in_changes_between_members_as_percent_of_their_mean_size": 1.2}}}]}